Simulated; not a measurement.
{"formula": "La2Ru3Sn5", "space_group": "Ibam", "property": "Bader charges", "method": {"name": "r²SCAN, with Bader's analysis of the density", "program": "our DFT code", "known_error": "In our tests on over 100 crystals, our DFT code's and VASP's mean charges of an element differed by 0.01 e in the median, and by about 0.3 e at most, in perchlorates, where our DFT code's match a calculation with all the electrons."}, "notes": ["Sites are numbered by element in the order of the structure's list, and are given only where an element's atoms differ by 0.05 e or more.", "A Bader charge is not an oxidation state: in a salt it's usually smaller, and in an alloy it also counts how the atoms share the space.", "Our own script averages the atoms' charges, and gives any maximum of the density on a bond between two like atoms of a non-metal or metalloid to those atoms.", "Electrons between the atoms, as in an electride, count as an atom's unless the density has a maximum there.", "The values leave out spin–orbit coupling."], "values": {"mean_charges_e": {"La": 1.49, "Ru": -0.88, "Sn": -0.07}, "charges_of_unlike_sites_e": {"Ru1": -0.65, "Ru2": -1.0, "Sn1": 0.09, "Sn2": -0.13, "Sn3": -0.08}, "mean_basin_volumes_Å3": {"La": 22.5, "Ru": 22.0, "Sn": 22.8}}, "structure": {"cell": {"a": 10.688, "b": 13.44, "c": 6.266}, "sites": [["La", "8j", 0.2259, 0.3539, 0], ["Ru", "4a", 0, 0, 0.25], ["Ru", "8j", 0.0926, 0.6466, 0], ["Sn", "4b", 0.5, 0, 0.25], ["Sn", "8g", 0, 0.2099, 0.25], ["Sn", "8j", 0.1768, 0.0814, 0]], "relaxed_in": "r²SCAN", "starting_structure": "a guess, made by putting other elements into another crystal's structure, and relaxing or resizing it with learned potentials"}, "ground_state": {"method": "r²SCAN", "program": "our DFT code", "energy_above_hull_meV_per_atom": 4, "magnetic_order": "none"}, "run_times": {"this_property": ["Our DFT code, r²SCAN single point with Bader charges (20 atoms, 256 k-points): 20 s on 16 vCPUs (AMD EPYC)."]}}